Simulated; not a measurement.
{"series": "Ordered monolayers: R = 11-aminoundecyl; Si–H* + R–CH=CH₂ → Si–CH₂CH₂R*", "what_changes": "the face", "about": "These values are gathered from the members' own records, and the series may have further members that aren't given here. A pair of members is compared in the methods that have both. The methods disagree on it if two put it in opposite orders, each by more than any stated margin, and it's otherwise too close to tell if one is within that margin. Signs are counted likewise. A percentage is null where the mean size is within the margin. Agreement between methods doesn't show that they're right.", "quantities": [{"quantity": "the energy of the equation, per molecule, in eV", "methods_and_checks": ["Plane-wave PAW DFT in VASP 6.6.1, at 0 K with no vibrations. rev-vdW-DF2 relaxed the structures, and r²SCAN+rVV10, optB88-vdW and BEEF-vdW are single points on those. Each member's value is that of its density nearest to close packing, of up to three, leaving out any so crowded that a sparser layer is over 0.1 eV lower per molecule and lower even per area, and if possible any with an unbound molecule. Its note gives that density, which also moves its values. These calculations missed our marks against measured monolayers, as their changes of work function are off by 69 to 87%, mostly too negative, and their energies are unchecked. A second, harder search of 55 random layers found a packing over 0.1 eV lower for 3 of them, by up to 0.3 eV (16%). It moved their changes of work function, which depend strongly on the packing, by about 0.14 eV (12%) on average, and by up to 1.6 eV."], "members": [{"member": "Si(100)-(2×1), with one H on each dimer atom", "note": "At 3.38 molecules per nm².", "rev-vdW-DF2": -2.44, "r²SCAN+rVV10": -2.55, "optB88-vdW": -2.85, "BEEF-vdW": -1.84}, {"member": "Si(111), with one H on each top Si atom", "note": "At 3.91 molecules per nm².", "rev-vdW-DF2": -2.41, "r²SCAN+rVV10": -2.53, "optB88-vdW": -2.83, "BEEF-vdW": -1.77}], "agreement": {"margin": 0.1, "all methods": {"on_each_member's_sign": {"agree": 2, "disagree": 0}, "on_each_pair's_order": {"agree": 0, "disagree": 0, "too_close_to_tell": 1}}, "r²SCAN+rVV10 against rev-vdW-DF2": {"on_each_member's_sign": {"agree": 2, "disagree": 0}, "on_each_pair's_order": {"agree": 0, "disagree": 0, "too_close_to_tell": 1}, "mean_difference": -0.115, "mean_absolute_difference_as_percent_of_the_mean_size": 4.7, "mean_absolute_difference_in_changes_between_members_as_percent_of_their_mean_size": null}, "optB88-vdW against rev-vdW-DF2": {"on_each_member's_sign": {"agree": 2, "disagree": 0}, "on_each_pair's_order": {"agree": 0, "disagree": 0, "too_close_to_tell": 1}, "mean_difference": -0.415, "mean_absolute_difference_as_percent_of_the_mean_size": 17.1, "mean_absolute_difference_in_changes_between_members_as_percent_of_their_mean_size": null}, "BEEF-vdW against rev-vdW-DF2": {"on_each_member's_sign": {"agree": 2, "disagree": 0}, "on_each_pair's_order": {"agree": 0, "disagree": 0, "too_close_to_tell": 1}, "mean_difference": 0.62, "mean_absolute_difference_as_percent_of_the_mean_size": 25.6, "mean_absolute_difference_in_changes_between_members_as_percent_of_their_mean_size": null}}}, {"quantity": "the change of work function, in eV", "methods_and_checks": ["Plane-wave PAW DFT in VASP 6.6.1, at 0 K with no vibrations. rev-vdW-DF2 relaxed the structures, and r²SCAN+rVV10, optB88-vdW and BEEF-vdW are single points on those. Each member's value is that of its density nearest to close packing, of up to three, leaving out any so crowded that a sparser layer is over 0.1 eV lower per molecule and lower even per area, and if possible any with an unbound molecule. Its note gives that density, which also moves its values. These calculations missed our marks against measured monolayers, as their changes of work function are off by 69 to 87%, mostly too negative, and their energies are unchecked. A second, harder search of 55 random layers found a packing over 0.1 eV lower for 3 of them, by up to 0.3 eV (16%). It moved their changes of work function, which depend strongly on the packing, by about 0.14 eV (12%) on average, and by up to 1.6 eV."], "members": [{"member": "Si(100)-(2×1), with one H on each dimer atom", "note": "At 3.38 molecules per nm².", "rev-vdW-DF2": -1.39, "r²SCAN+rVV10": -1.39, "optB88-vdW": -1.38, "BEEF-vdW": -1.37}, {"member": "Si(111), with one H on each top Si atom", "note": "At 3.91 molecules per nm².", "rev-vdW-DF2": -1.52, "r²SCAN+rVV10": -1.52, "optB88-vdW": -1.52, "BEEF-vdW": -1.49}], "agreement": {"margin": 0.3, "all methods": {"on_each_member's_sign": {"agree": 2, "disagree": 0}, "on_each_pair's_order": {"agree": 0, "disagree": 0, "too_close_to_tell": 1}}, "r²SCAN+rVV10 against rev-vdW-DF2": {"on_each_member's_sign": {"agree": 2, "disagree": 0}, "on_each_pair's_order": {"agree": 0, "disagree": 0, "too_close_to_tell": 1}, "mean_difference": 0.0, "mean_absolute_difference_as_percent_of_the_mean_size": 0.0, "mean_absolute_difference_in_changes_between_members_as_percent_of_their_mean_size": null}, "optB88-vdW against rev-vdW-DF2": {"on_each_member's_sign": {"agree": 2, "disagree": 0}, "on_each_pair's_order": {"agree": 0, "disagree": 0, "too_close_to_tell": 1}, "mean_difference": 0.005, "mean_absolute_difference_as_percent_of_the_mean_size": 0.3, "mean_absolute_difference_in_changes_between_members_as_percent_of_their_mean_size": null}, "BEEF-vdW against rev-vdW-DF2": {"on_each_member's_sign": {"agree": 2, "disagree": 0}, "on_each_pair's_order": {"agree": 0, "disagree": 0, "too_close_to_tell": 1}, "mean_difference": 0.025, "mean_absolute_difference_as_percent_of_the_mean_size": 1.7, "mean_absolute_difference_in_changes_between_members_as_percent_of_their_mean_size": null}}}]}